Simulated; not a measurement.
{"formula": "CaSc4", "space_group": "I4/mmm", "property": "plasma frequency and Fermi velocity", "method": {"name": "r²SCAN", "program": "The DFT code and BoltzTraP2 26.3.1", "known_error": "In our tests on 28 metals, its plasma frequencies missed the measured ones by 13% in the median and were mostly too high, most of all in the magnets Fe and FeSn, at 1.7 and 2.6 times the measured."}, "notes": ["BoltzTraP2 interpolated the bands from 220 irreducible k-points. The sums over the Fermi surface are at 300 K, without spin–orbit coupling. The plasma frequency is Drude's, unscreened. All electrons are taken to have one mean free path λ, which isn't calculated. Correlations that make electrons heavier are left out.", "These are the figures of the magnetic order that is given, and can change much with that order.", "The remaining notes are on the crystal's structure and ground state.", "r²SCAN can give a metal moments that are too large, or that the real one lacks, and can choose the wrong order."], "caution": "The crystal's structure or ground state is in some doubt; see the notes after the results.", "structure": {"cell": {"a": 3.46, "c": 23.353}, "sites": [["Sc", "4e", 0, 0, 0.2058], ["Sc", "4e", 0, 0, 0.3813], ["Ca", "2a", 0, 0, 0]], "relaxed_in": "r²SCAN", "starting_structure": "a guess, made by putting other elements into a known structure and scaling its cell"}, "values": {"plasma_frequency_eV": 1.83, "rms_fermi_velocity_1e5_m_per_s": 2.82, "resistivity_times_mean_free_path_1e-16_ohm_m2": 43.6, "lowest_plasma_frequency_eV": 0.41, "highest_plasma_frequency_eV": 2.22, "resistivity_times_mean_free_path_along_best_axis_1e-16_ohm_m2": 29.6, "resistivity_times_mean_free_path_along_worst_axis_1e-16_ohm_m2": 883}, "ground_state": {"method": "r²SCAN", "program": "dft", "energy_above_hull_meV_per_atom": 113, "magnetic_order": "antiferromagnetic"}, "notes_on_the_results": {"notes": ["The plasma frequency is 2.22 eV in the ab plane and 0.41 along c, with a root mean square of 1.83. On their own k-mesh, these sums have 0.45 states per eV and atom at the Fermi level.", "The resistivity times λ is 29.6 × 10⁻¹⁶ Ω m² in the ab plane and 883 along c, with a harmonic mean of 43.6.", "The remaining notes are on the crystal's structure and ground state.", "The crystal's relaxation moved far from the starting structure."]}, "run_times": {"this_property": ["r²SCAN single point with band energies, 5 runs (10 atoms, 324 k-points, spin-polarised): from 18 s (bands at 45 k-points) to 55 s (bands at 320 k-points) on 16 vCPUs, summing to 3.0 min.", "BoltzTraP2, band interpolation and Boltzmann transport, 3 runs (10 atoms, 20 bands): from 4 s (45 irreducible k-points) to 5 s (220 irreducible k-points) on 4 vCPUs (Intel Xeon), summing to 13 s.", "Together these used 49 vCPU-minutes."]}}